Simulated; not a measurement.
{"formula": "ZrO(SO4)", "space_group": "Pnma", "property": "effective masses", "method": {"name": "r²SCAN without spin–orbit coupling or phonons, as the bare bands' conductivity masses, averaged over each edge's carriers at 300 K", "program": "The DFT code and BoltzTraP2 26.3.1", "known_error": "In our tests against HSE06 with spin–orbit coupling, r²SCAN's mean masses were 8% off for the electrons of 12 semiconductors and 13% off for the holes of nine, which were mostly too light."}, "notes": ["A carrier's mass is the harmonic mean over directions.", "The distance to the next band is the least at one k-point, among the states within 0.1 eV of the edge.", "Values are capped at 50 mₑ. A heavier mass is only rough, and the interpolation's noise can make it far too light.", "The remaining notes are on the crystal's structure and ground state.", "The gap in r²SCAN is typically 20 to 30% too narrow, by our tests."], "structure": {"cell": {"a": 11.675, "b": 5.563, "c": 6.964}, "sites": [["Zr", "4c", 0.0607, 0.25, 0.1618], ["S", "4c", 0.3462, 0.25, 0.9733], ["O", "4a", 0, 0, 0], ["O", "4c", 0.2253, 0.25, 0.0348], ["O", "4c", 0.4182, 0.25, 0.1476], ["O", "8d", 0.1318, 0.532, 0.3618]], "relaxed_in": "r²SCAN", "starting_structure": "a guess, made by putting other elements into another crystal's structure, and relaxing or resizing it with learned potentials"}, "values": {"electron_mass_mₑ": 1.3, "electron_masses_by_direction_mₑ": {"along b": 0.46, "along c": 9.1, "along a": 10}, "electron_density_of_states_mass_mₑ": 2.5, "effective_density_of_conduction_states_at_300_K_per_cm3": 1e+20, "conduction_bottom_at": "Γ", "distance_to_the_next_conduction_band_eV": 0.0, "hole_mass_mₑ": 1.9, "hole_masses_by_direction_mₑ": {"along b": 0.64, "along c": "over 50", "along a": "over 50"}, "hole_density_of_states_mass_mₑ": 7.9, "effective_density_of_valence_states_at_300_K_per_cm3": 5.5e+20, "valence_top_at": "Γ", "distance_to_the_next_valence_band_eV": 0.0}, "ground_state": {"method": "r²SCAN", "program": "dft", "energy_above_hull_meV_per_atom": 4, "magnetic_order": "none"}, "notes_on_the_results": {"notes": ["Holes, whose edge lies at Γ: 0.64 mₑ along b, 53 along c and 58 along a, with a harmonic mean of 1.87. Their density-of-states mass, with all bands and valleys, is 7.86 mₑ. At the edge's own wavevector, the next band lies 0.05 eV lower. Among the states within 0.1 eV of the edge, that vertical distance falls to zero."]}, "run_times": {"this_property": ["r²SCAN single point with band energies, 5 runs (28 atoms, 24 k-points): from 10 s (bands at 30 k-points) to 52 s (bands at 320 k-points) on 16 vCPUs (AMD EPYC), summing to 2.3 min.", "BoltzTraP2, band interpolation and Boltzmann transport (28 atoms, 8 bands, 359 irreducible k-points): 3 s on 4 vCPUs (Intel Xeon).", "Together these used 37 vCPU-minutes."]}}